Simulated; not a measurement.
{"film": "amorphous In₂O₃", "defect": "an oxygen vacancy", "series": "Oxygen vacancies in amorphous In₂O₃, from site to site", "method": "Plane-wave PAW DFT in our DFT code, at the one k-point (¼, ¼, ¼) and at the film's own fixed lattice. r²SCAN found the structures, with the middle of a smooth cutoff at 330 eV in the searches and then at 540 eV. HSE06, DD-PBE0 and HISS are single points at those structures, at 510 eV. DD-PBE0 has 1/ε∞ = 0.243 of exact exchange, by the film's calculated ε∞, and HISS is a double range-separated hybrid. An even number of electrons was relaxed without spin, and then tested for a lower magnetic state in r²SCAN, but in the hybrids only at saddles with a narrow gap. \"HSE06, relaxed\" is no single point, but has each structure converged again in HSE06. At each charge DFT relaxed starting structures about the site, and for a full shell that stayed there a learned potential proposed more. The lowest form at the site was taken, which needn't be the lowest in the cell. Where hops were searched, it then settled, step by step, into any lower minimum that it reaches with its electrons kept, either over less than 0.2 eV or, if that minimum is no hop away, by a way no higher than its lowest hop. Values are for the settled form unless they say otherwise. A vacancy lies at that O site of the perfect film which is left over when all O are matched to those by the least movement, so it can move while trapped electrons stay on some of the same metals. An ionised one often settles at another site, and its main level then includes that move. Annealing, which wasn't done, would let an ionised one find lower sites and the glass close up further about it, and so raise its levels. A hop moves an O or H by over 1.5 Å to another site, or changes what an H is bonded to. It keeps any trapped electrons at every minimum and saddle on its way, and in r²SCAN has a barrier back of at least 0.15 eV. Its barrier is r²SCAN's highest saddle over the start, with no zero-point energy or correction for images. Where it has several, those within 0.1 eV of that one were tested too, and some lower ones, as where its prefactor is large. Its rate adds the waiting time over any of them that lengthens the wait by a quarter or more in some method. An untested one may still be the slowest. A rate is along that one way, and counts no time in any minimum but the start. A hop's end may fall further. A single hop may be undone, so these aren't the activation energies of diffusion. Climbing-image nudged elastic bands (NEBs) ran towards the likeliest neighbouring minima. A saddle was sought at each hump, and any that converged was relaxed down both sides, until saddles, or NEBs with no hump, joined the two ends, or a few rounds had run. The lowest hops found are given, with each sort of end in turn. Rates are from harmonic transition-state theory with quantum modes and no thermal expansion, times Skodje and Truhlar's tunnelling factor for a parabolic barrier. A prefactor is one saddle's rate divided by exp(−barrier/kT), so it includes the zero-point energy, which the barrier leaves out. Every method's rate has r²SCAN's prefactor, in which any other mode within 15 cm⁻¹ of zero counts as 15. The modes are the whole cell's, at the lower cutoff. Structures and charges are r²SCAN's. In, Ga and Zn count as bonded to O within 2.65, 2.35 and 2.5 Å, and to H within 2.45, 2.2 and 2.25. A bond to O is broken or made if it passes that by 0.15 Å on both sides. Coordinates are in Å from the O, the vacant site, the H or the middle of two H.", "film's_making": "The film is modelled by 7 cubic, periodic and stoichiometric cells of 180 atoms, with no surface and no hydrogen of their own. A learned potential cooled each from a melt, at 30 K/ps from 1,900 to 700 K, at no pressure. Most compositions were cooled more slowly, but those like this one then tend to crystallise. 5 more of this film's cells were dropped for beginning to crystallise. r²SCAN relaxed the cells to zero pressure, though a cube keeps a shear stress of about 1 GPa, and aged them: it put a vacancy (neutral, and +2) or a proton at each O, or a hydride beside each metal atom, relaxed, undid that and relaxed again, and kept any form that was over 0.04 eV lower with no O–O or metal–metal bond. A wider search can still find lower ones. A sputtered or ALD film isn't made so, and its structure may differ.", "known_errors": "At 34 sites r²SCAN's search was repeated with twice the effort and another seed. Of their 50 lowest barriers, 37 stayed within 0.05 eV. The rest moved by a median of 24%, and three several-fold, mostly as the defect began in another form. At the full cutoff and with opposite finite differences, 12 hops' r²SCAN prefactors moved by 0.08 of a decade (root mean square; 20%), but the harmonic approximation itself wasn't tested. Converged again in cells eight times as large, in r²SCAN at the lower cutoff, 61 barriers moved by 0.10 eV (root mean square; 12% of their mean), and most where the defect rearranges the film widely. Nine more had saddles whose filled level lay over r²SCAN's conduction edge or within 0.3 eV of it, and at least four of those ionised. Even with their electrons kept at the defect, the nine fell by 25% on average (17% in HSE06 at those structures), and two by over 75%. At the same structures, 31 r²SCAN barriers differed in VASP by 0.05 eV (root mean square; 6%). Against the RPA at the same structures, 36 barriers of defects with H were on average 12% lower in r²SCAN, and 7 to 8% in HSE06 and DD-PBE0, while HISS's scattered by 12%. For 24 of bare vacancies, the root mean square difference was 5% in HSE06 and DD-PBE0, 10% in r²SCAN and 14% in HISS. ", "lab_check": "We found no measured barrier or rate that is known to be this defect's, so these values are unchecked. Models of films' anneals and transistors' drift that were built on like calculations have missed their tests against measurements.", "cell": {"atoms": "In72 O108", "side_Å": 13.55, "film's_density_g/cm³": 6.77}, "site": "cell 2, site 78 (In3), an O that was chosen at random, apart from its cell's others", "charges": [{"charge": "+2", "start": {"vacant_O_site_in_the_perfect_film": {"its_metals_(and_how_many_O_each_has)": "In at 2.07 Å (5 O), In at 2.08 Å (6 O), In at 2.14 Å (6 O)", "Bader_charge_e": -1.32, "electron's_potential_energy_over_the_mean_at_O_eV": 0.48}}, "search": "11 relaxations at neighbouring places, 17 NEBs and 15 saddles", "hops": [{"hop": "the vacancy moves", "saddles_on_the_way": 1, "film's_change": {"furthest_move": "O by 1.81 Å", "move_over_0.5_Å": "6 O", "bonds_broken": "4 In–O", "bonds_made": "3 In–O"}, "saddle": {"its_unstable_mode_moves_most": "O", "moving_O's_metals": "In at 2.00 Å (5 O), In at 2.07 Å (5 O)", "atoms_within_3.5_Å_of_the_moving_O_xyz": "O 0.00 0.00 0.00; In 0.31 -0.93 -1.74; In -0.70 -0.64 1.84; O -1.53 1.40 1.76; In 2.53 -0.74 0.95; O 1.21 -0.43 2.59; O 1.59 -2.40 -0.21; In -2.84 1.15 -0.04; O 0.19 0.87 -2.97; O 0.11 3.09 -0.81; In -0.24 3.07 1.23", "imaginary_wavenumber_cm⁻¹": 140}, "end": {"metals_about_the_emptied_site": "In3"}, "end_over_the_start_eV": {"r²SCAN": 0.29, "HSE06": 0.34, "DD-PBE0": 0.34, "HISS": 0.49}, "barrier_eV": {"r²SCAN": 0.57, "HSE06": 0.59, "DD-PBE0": 0.59, "HISS": 0.65, "HSE06, relaxed": 0.59}, "barrier's_range_across_methods": {"eV": 0.08, "percent_of_their_mean": 13}, "zero-point_change_eV": -0.01, "rates": {"100 °C": {"prefactor_THz": 7.3, "log10_of_the_rate_per_second": {"r²SCAN": 5.1, "HSE06": 5.0, "DD-PBE0": 4.9, "HISS": 4.1, "HSE06, relaxed": 5.0}, "range_in_decades": 1.0}, "250 °C": {"prefactor_THz": 7.3, "log10_of_the_rate_per_second": {"r²SCAN": 7.3, "HSE06": 7.2, "DD-PBE0": 7.2, "HISS": 6.6, "HSE06, relaxed": 7.2}, "range_in_decades": 0.7}, "400 °C": {"prefactor_THz": 7.2, "log10_of_the_rate_per_second": {"r²SCAN": 8.6, "HSE06": 8.5, "DD-PBE0": 8.5, "HISS": 8.0, "HSE06, relaxed": 8.5}, "range_in_decades": 0.6}}, "notes": ["At the end, relaxing in HSE06 led to another structure, with a move of 0.5 Å, so that has no value."]}, {"hop": "the vacancy moves", "saddles_on_the_way": 1, "film's_change": {"furthest_move": "O by 2.18 Å", "move_over_0.5_Å": "3 O and 1 In", "bonds_broken": "2 In–O", "bonds_made": "1 In–O"}, "saddle": {"its_unstable_mode_moves_most": "O", "moving_O's_metals": "In at 2.01 Å (5 O), In at 2.05 Å (5 O), In at 2.62 Å (6 O)", "atoms_within_3.5_Å_of_the_moving_O_xyz": "O 0.00 0.00 0.00; In 0.58 0.41 1.88; In -1.82 0.25 -0.90; In 1.82 -1.81 -0.48; O -0.79 -0.78 -2.49; O 2.65 -0.24 0.96; O 2.40 -0.45 -1.94; O 0.63 -2.98 0.73; O -3.07 1.06 0.51; In 0.46 3.18 -1.16; In 1.00 0.07 -3.30; O 0.36 -1.16 3.23", "imaginary_wavenumber_cm⁻¹": 80}, "end": {"metals_about_the_emptied_site": "In3"}, "end_over_the_start_eV": {"r²SCAN": 0.32, "HSE06": 0.28, "DD-PBE0": 0.29, "HISS": 0.27, "HSE06, relaxed": 0.28}, "barrier_eV": {"r²SCAN": 0.6, "HSE06": 0.61, "DD-PBE0": 0.61, "HISS": 0.67, "HSE06, relaxed": 0.61}, "barrier's_range_across_methods": {"eV": 0.07, "percent_of_their_mean": 11}, "zero-point_change_eV": 0.0, "rates": {"100 °C": {"prefactor_THz": 3.3, "log10_of_the_rate_per_second": {"r²SCAN": 4.4, "HSE06": 4.2, "DD-PBE0": 4.2, "HISS": 3.5, "HSE06, relaxed": 4.3}, "range_in_decades": 0.9}, "250 °C": {"prefactor_THz": 3.3, "log10_of_the_rate_per_second": {"r²SCAN": 6.7, "HSE06": 6.6, "DD-PBE0": 6.6, "HISS": 6.1, "HSE06, relaxed": 6.6}, "range_in_decades": 0.7}, "400 °C": {"prefactor_THz": 3.3, "log10_of_the_rate_per_second": {"r²SCAN": 8.0, "HSE06": 7.9, "DD-PBE0": 7.9, "HISS": 7.5, "HSE06, relaxed": 7.9}, "range_in_decades": 0.5}}}, {"hop": "the vacancy moves", "saddles_on_the_way": 1, "film's_change": {"furthest_move": "O by 3.42 Å", "move_over_0.5_Å": "9 O and 3 In", "bonds_broken": "12 In–O", "bonds_made": "11 In–O"}, "saddle": {"its_unstable_mode_moves_most": "O", "moving_O's_metals": "In at 2.16 Å (6 O), In at 2.25 Å (5 O), In at 2.28 Å (6 O), In at 2.59 Å (7 O)", "atoms_within_3.5_Å_of_the_moving_O_xyz": "O 0.00 0.00 0.00; In -1.79 1.18 0.19; In 2.08 0.76 -0.43; In 0.90 -2.09 0.18; O 2.11 -0.50 1.25; In 0.34 -0.05 2.56; O -0.47 -2.12 1.81; O -1.30 1.88 -1.74; O -2.60 -0.09 1.64; O -0.91 2.11 2.11; O 1.61 1.35 -2.36; In -0.24 0.82 -3.15; O 2.01 -2.07 -1.56; O -2.71 -1.89 -0.85; In -2.40 -2.18 1.18", "imaginary_wavenumber_cm⁻¹": 99}, "end": {"metals_about_the_emptied_site": "In4"}, "end_over_the_start_eV": {"r²SCAN": -0.31, "HSE06": -0.36, "DD-PBE0": -0.36, "HISS": -0.37, "HSE06, relaxed": -0.35}, "barrier_eV": {"r²SCAN": 0.68, "HSE06": 0.78, "DD-PBE0": 0.77, "HISS": 0.97, "HSE06, relaxed": 0.79}, "barrier's_range_across_methods": {"eV": 0.29, "percent_of_their_mean": 36}, "zero-point_change_eV": -0.06, "rates": {"100 °C": {"prefactor_THz": 320.0, "log10_of_the_rate_per_second": {"r²SCAN": 5.4, "HSE06": 3.9, "DD-PBE0": 4.1, "HISS": 1.4, "HSE06, relaxed": 3.8}, "range_in_decades": 3.9}, "250 °C": {"prefactor_THz": 270.0, "log10_of_the_rate_per_second": {"r²SCAN": 7.9, "HSE06": 6.9, "DD-PBE0": 7.0, "HISS": 5.1, "HSE06, relaxed": 6.8}, "range_in_decades": 2.8}, "400 °C": {"prefactor_THz": 250.0, "log10_of_the_rate_per_second": {"r²SCAN": 9.3, "HSE06": 8.5, "DD-PBE0": 8.6, "HISS": 7.1, "HSE06, relaxed": 8.5}, "range_in_decades": 2.2}}}]}, {"charge": "0", "start": {"vacant_O_site_in_the_perfect_film": {"its_metals_(and_how_many_O_each_has)": "In at 2.07 Å (5 O), In at 2.08 Å (6 O), In at 2.14 Å (6 O)", "Bader_charge_e": -1.32, "electron's_potential_energy_over_the_mean_at_O_eV": 0.48}, "trapped_electrons": {"of_the_highest_filled_level": "In with 4 O has 21% (and gains 0.68 e), In with 5 O has 8% (and gains 0.25 e), In with 5 O has 5% (and gains 0.18 e)", "closest_of_those_metals": "In–In at 2.96 Å, against 3.20 in the perfect film"}}, "search": "12 relaxations at neighbouring places, 10 NEBs and 12 saddles", "ionising": "It can give electrons to the conduction band. In r²SCAN the lowest such way found has its top 0.05 eV over the start. That is only an upper bound, and has no rate, since the band lies well over its true edge at this k-point.", "hops": "None with a converged saddle and its electrons trapped all the way was found within about 3.5 eV, which doesn't show that there is none."}], "note_on_the_runs": "A run of rough relaxations has up to four, with the time of all and the steps of the longest.", "run_times": ["rough r²SCAN relaxations of a search, in our DFT code, 6 runs (179 atoms): 270 to 581 s each on 8 vCPUs (AMD EPYC).", "rough r²SCAN bands, with their saddles and descents, in our DFT code, 27 runs (179 atoms): 185 to 1,808 s each on 8 vCPUs (AMD EPYC).", "r²SCAN saddle search and single point, in our DFT code, 4 runs (179 atoms): 407 to 604 s each on 8 vCPUs (AMD EPYC).", "single points in HSE06, DD-PBE0, HISS, with the search for lower states, in our DFT code, 6 runs (179 atoms): 39 to 53 s each on one H200.", "HSE06 saddle search and single point, in our DFT code, 3 runs (179 atoms): 33 to 36 s each on one H200.", "r²SCAN relaxation and single point, in our DFT code, 3 runs (179 atoms): 163 to 299 s each on 8 vCPUs (AMD EPYC).", "HSE06 relaxation and single point, in our DFT code, 3 runs (179 atoms): 26 to 28 s each on one H200.", "the whole cell's rough r²SCAN force constants, by finite differences, in our DFT code, 4 runs (179 atoms): 210 to 231 s each on one H200."]}